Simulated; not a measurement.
{"property": "ideal strength in uniaxial strain", "host": "TiAl", "host_structure": "L1₀", "load": "uniaxial strain normal to (0 0 1)", "series": ["Ideal strengths of L1₀ TiAl", "The ideal strength of L1₀ crystals in uniaxial strain normal to (0 0 1)"], "definition": "The crystal is stretched along z, the normal to (0 0 1), with that plane's lattice held, as in a film on a rigid substrate. Its atoms relax, and its planes may slide. The x axis is along [1 0 0]. The ideal strength is the first peak of the true stress against the engineering strain, along a path that keeps the cell's periodicity and the symmetry that the load leaves. It is an upper bound for a crystal with no defects, and real ones usually fail far below it.", "method": "r²SCAN, PBEsol and RPBE each relaxed the crystal and followed its own path, in VASP 6.6.1 (a patched build), in a cell of 2 atoms with 4,500 k-points and Methfessel–Paxton smearing of 0.2 eV. All values are from plane waves to 600 eV and the PAW datasets Ti_sv_GW and Al. Stresses were corrected for the basis's Pulay stress. An optimiser of ours relaxed whatever the load's symmetry leaves free, until what was left should change the stress by about 1% or 0.02 GPa, though a point, even the peak, can be some 6% high where the crystal is about to give way. A fall of under 2% or 0.12 GPa isn't counted as a peak. The peak is the highest calculated point, so its strain can be off by half a step, and its stress can be about 2% low. The runs had no spin. r²SCAN's path was tested near its highest stress, and further back if it was unstable there. The test took the phonons by finite displacements (Phonopy), at the 16 wavevectors of a supercell of 32 atoms with 108 k-points, and long waves in every direction from the elastic constants under that stress. It misses instabilities at other wavevectors, and any that has healed by that strain. Wavevectors are in the conventional cell's reciprocal vectors. A long wave's stiffness isn't given where a phonon at Γ is imaginary. There is no spin–orbit coupling, zero-point motion or temperature.", "known_errors": "Values of this sort haven't been checked against measurements. In a sample of cases, a finer k-mesh with less smearing moved most peaks by under 1%, but several metals' by up to 7%. Where a curve pauses, the mesh can also decide whether that pause counts as the first peak, and so change the value severalfold. Single points in a second code, our DFT code, on the same structures gave most peak stresses within 2%, and all over 1 GPa within 6%. A metal's first slope is less certain than its peak. ", "doubts": ["Some of these results are doubtful; see the notes after them."], "peak_stress_GPa": {"r2SCAN": 29.0, "PBEsol": 28.1, "RPBE": 25.0}, "agreement": "The methods span 4 GPa, or 15% of their mean size.", "strain_at_the_peak_percent": {"r2SCAN": 36.0, "PBEsol": 36.0, "RPBE": 33.0}, "how_the_path_ends": {"r2SCAN, PBEsol and RPBE": "The stress passes through a smooth peak."}, "earlier_instability": "In r²SCAN the path becomes unstable at about 5.4% strain and 9.0 GPa, which is 31% of its highest stress, by a soft phonon at q = (1, 0, 0.5). Beyond that the crystal would leave this path. It may fail there, or turn into a less symmetric form that carries more, which wasn't followed.", "peak_stress_over_modulus_under_this_load_r2SCAN": 0.157, "unstrained_crystal": {"space_group": "P4/mmm (123)", "conventional_cell_to_which_the_indices_refer": {"r2SCAN": {"a_ang": 3.975, "c_ang": 4.062}, "PBEsol": {"a_ang": 3.955, "c_ang": 4.04}, "RPBE": {"a_ang": 4.024, "c_ang": 4.104}}, "modulus_under_this_load_from_the_elastic_constants_r2SCAN_GPa": 185, "the_same_from_a_parabola_through_the_path's_first_three_points_r2SCAN_GPa": 185, "structure_r2SCAN": {"cell_ang": [[1.988, -1.988, 0.0], [1.988, 1.988, 0.0], [0.0, 0.0, 4.062]], "atoms_ang": ["Ti 0.000 0.000 0.000", "Al 1.988 0.000 2.031"]}}, "path_r2SCAN": {"columns": ["strain_percent", "stress_GPa", "energy_meV_per_atom", "volume_change_percent", "the_Ti–Al_bond_that_stretches_most_ang"], "rows": ["0.0 | 0.0 | 0.0 | 0.0 | 2.842", "1.2 | 2.18 | 1.4 | 1.2 | 2.859", "3.0 | 5.29 | 8.2 | 3.0 | 2.886", "6.0 | 9.99 | 31.5 | 6.0 | 2.93", "9.0 | 14.0 | 67.9 | 9.0 | 2.975", "12.0 | 17.4 | 115.5 | 12.0 | 3.021", "15.0 | 20.1 | 172.3 | 15.0 | 3.067", "18.0 | 22.5 | 236.7 | 18.0 | 3.114", "21.0 | 24.6 | 307.8 | 21.0 | 3.161", "24.0 | 26.3 | 384.7 | 24.0 | 3.208", "27.0 | 27.5 | 465.9 | 27.0 | 3.256", "30.0 | 28.4 | 550.4 | 30.0 | 3.305", "33.0 | 28.9 | 636.8 | 33.0 | 3.354", "36.0 | 29.0 | 724.1 | 36.0 | 3.403", "39.0 | 28.7 | 811.2 | 39.0 | 3.453", "42.0 | 28.3 | 897.3 | 42.0 | 3.503"]}, "tests_of_stability_r2SCAN": {"columns": ["strain_percent", "lowest_phonon", "stiffness_of_the_softest_long_wave_GPa"], "rows": ["3.0 | 2.42 THz at q = (1, 0, 0.5) | 36.0", "6.0 | 1.25i THz at q = (1, 0, 0.5) | 23.5", "12.0 | 2.27i THz at q = (1, 0, 0.5) | 10.6", "18.0 | 1.55i THz at q = (1, 0, 0.5) | 6.8", "30.0 | 2.06i THz at Γ | –"]}, "path_PBEsol_strain_percent_and_stress_GPa": "0.0 0.0; 1.2 2.09; 3.0 5.05; 6.0 9.54; 9.0 13.4; 12.0 16.7; 15.0 19.5; 18.0 21.9; 21.0 24.0; 24.0 25.7; 27.0 26.9; 30.0 27.6; 33.0 28.0; 36.0 28.1; 39.0 27.8; 42.0 27.4", "path_RPBE_strain_percent_and_stress_GPa": "0.0 0.01; 1.2 1.95; 3.0 4.7; 6.0 8.83; 9.0 12.4; 12.0 15.3; 15.0 17.7; 18.0 19.8; 21.0 21.6; 24.0 23.0; 27.0 24.1; 30.0 24.7; 33.0 25.0; 36.0 25.0; 39.0 24.7; 42.0 24.2", "at_the_highest_stress_r2SCAN": {"space_group": "P4/mmm (123)", "stresses_xx_yy_zz_yz_xz_xy_GPa_tension_positive": [10.4, 10.4, 29.0, 0.0, 0.0, 0.0], "bonds_in_the_cell_with_their_lengths_unstrained_and_here_ang": ["8 Ti–Al: 2.84 to 3.40", "2 Ti–Ti: 2.81 to 2.81", "2 Al–Al: 2.81 to 2.81"], "structure": {"cell_ang": [[1.988, -1.988, 0.0], [1.988, 1.988, 0.0], [0.0, 0.0, 5.524]], "atoms_ang": ["Ti 0.000 0.000 0.000", "Al 1.988 0.000 2.762"]}}, "notes_on_the_results": {"doubts": ["At the highest stress, r²SCAN has a state with moments of up to 0.74 μB that is 8.0 meV an atom lower. On the same structure its stress is about 29.0 GPa, against 29.0 without spin."]}, "run_times": ["r²SCAN relaxation of the crystal, in VASP (2 atoms): 382 s on 16 vCPUs (AMD EPYC).", "r²SCAN relaxations along the path, in VASP (2 atoms): 682 s on 16 vCPUs (AMD EPYC).", "r²SCAN single point at the peak, and a trial of moments, in VASP (2 atoms): 165 s on 16 vCPUs (Intel Xeon).", "r²SCAN phonons and stiffness of the unstrained crystal, in VASP (32 atoms): 2,165 s on 32 vCPUs (AMD EPYC).", "r²SCAN phonons and stiffness of the strained crystal, in VASP, 5 runs (32 atoms): 1,746 to 3,150 s each on 32 vCPUs (AMD EPYC, Intel Xeon).", "PBEsol relaxation of the crystal, in VASP (2 atoms): 45 s on 16 vCPUs (AMD EPYC).", "PBEsol relaxations along the path, in VASP (2 atoms): 200 s on 16 vCPUs (AMD EPYC).", "RPBE relaxation of the crystal, in VASP (2 atoms): 51 s on 16 vCPUs (AMD EPYC).", "RPBE relaxations along the path, in VASP (2 atoms): 239 s on 16 vCPUs (Intel Xeon)."]}